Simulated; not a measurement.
{"reaction": "Ru(CO)3 + H2S → RuH(SH)(CO)3", "what": "Oxidative addition in the gas: the metal inserts into the S–H bond of H2S.", "about": "One reaction of two uncharged molecules in the gas. The first is a precursor for atomic layer or chemical vapour deposition, a fragment of one or the product of its earlier exchanges, and the other a co-reactant, etchant, by-product or radical that it may meet. Such reactions run where doses overlap, and are only analogues of those on a surface. The reaction was listed by rule, so the same pair may react faster in another way, and its molecules may never have been made. Each is taken as a monomer, though some, such as BH3 and many of Al's, dimerise. Formulas show which atoms are joined, and no multiple bonds.", "method": {"program": "PySCF 2.15.1, in Gaussian basis sets with density fitting. Elements beyond Kr have scalar-relativistic core potentials, and lighter ones no relativity.", "search": "The learned potential OrbMol-v2 searched each molecule's shapes, conformers and spins. It sought the path from random guesses with the bonds half made, and by drawing the free molecules together, and followed each saddle down on both sides. Isomers of one complex are taken to interconvert freely.", "structures": "The lowest few forms of each molecule and the lowest path's saddles were relaxed in ωB97X-D3(BJ), in def2-TZVP with def2-SVP on C and H. So were that path's intermediates, and the reactants' complex and the deepest one where the potential binds them by over 34 kJ/mol, in one whole spin. That functional also gave the harmonic vibrations (by finite differences), the dipoles, the Mayer bond orders and the Hirshfeld charges, whose free atoms are spherical, spin-restricted Hartree–Fock ones.", "energies": "Single points on those structures in def2-TZVPD, with no counterpoise correction. ωB97M-V is the main method, and each molecule has the spin that is lowest in it. Open shells are unrestricted, and so is a singlet saddle, pair's complex or molecule with a partly filled d shell, where ωB97X-D3(BJ) finds that lower. Those states were tested for stability only in that functional, from which the others start. The d⁰ molecules of Cr, Ru and Os were tested too, unless a doubt says otherwise, but are taken as open shells only where all four functionals prefer that by 8 kJ/mol or more, since exact exchange favours it. Other singlet molecules are restricted and untested. r²SCAN has no exact exchange, and usually puts barriers too low. Spin–orbit coupling is left out, but for the levels of free O, OH and halogen atoms, which are from separate first-order PBE0 runs in our DFT code.", "CCSD(T)": "On restricted Hartree–Fock orbitals with a frozen core, in def2-TZVPP, plus MP2's change on going to def2-QZVPP. It isn't extrapolated to a complete basis. Transition metals' outer s and p shells, and the d shells of Ga to Br and In to I, are correlated in these valence bases with no counterpoise correction, which overbinds their saddles and complexes (by up to 26 kJ/mol, or 39%, in a few tests in MP2).", "thermal_terms": "Ideal gases at 1 bar, of rigid rotors with unscaled harmonic vibrations, each in one conformer. The entropy of modes under about 100 cm⁻¹ is damped by Grimme's formula. All the methods share these terms.", "rates": "Transition-state theory from the free reactants over each saddle, with Eckart's tunnelling. That is in series with their meeting, as hard spheres 5 Å across, and with the products' parting, by detailed balance with such a meeting (or for a single product, with its falling apart at kT/h). They're forward rates, in the limit of high pressure, with any complex in a steady state. An error of 10 kJ/mol changes one eightfold at 300 °C. The shared entropies' error can be tenfold too, and isn't in the spread."}, "known_errors": ["Against measurements on small molecules, ωB97M-V missed three of our five marks. Its reaction enthalpies are off by 7 kJ/mol on average (8%) in 27 cases with no transition metal, which passed, and by 20 (24%) in 14 with one, which missed. Its 16 rates of abstraction are off threefold on average, which passed. Its 12 other rates are off twentyfold, and their changes between like cases by 106%, which missed. The worst are its only two of transition metals: Ti(NMe2)4 with NH3 is ten million times too slow, for no known reason, and Fe(CO)4 with H2, which changes spin, 20,000 times too fast. Its 20 activation energies are off by 7 kJ/mol (42%), which missed. In that order CCSD(T), which lacks that Ti case, is off by 6%, 16%, elevenfold, eightfold and 21%. Four more cases have no calculated rate. Nearly all the rates are of silanes and germanes, and none is of Mo, W, Ru, Rh or Ir, nor of an exchange between centres, a silylation, an addition to an oxo or a transfer of O.", "In 47 random cases with a rate, most of them small, a separate search from other random starts gave one over ten times higher in 1 (2%), by 300,000 times, and over ten times lower in 2.", "DFT refines only the potential's lowest saddle for a stage, unless that fails. "], "molecules": {"Ru(CO)3": {"spin": "singlet", "other_spins_over_it_kJ_mol": {"triplet": {"ωB97M-V": 24.8, "PW6B95-D3(BJ)": 34.9, "PBE0-D3(BJ)": 30.8, "r²SCAN-D4": 33.9}}, "charges_e": ["Ru +0.20"], "dipole_D": 2.7, "symmetry_number": 1}, "H2S": {"spin": "singlet", "reacting_bonds": ["S–H 1.34 Å, order 0.99"], "charges_e": ["S -0.13"], "dipole_D": 1.16, "symmetry_number": 2}, "RuH(SH)(CO)3": {"spin": "singlet", "reacting_bonds": ["Ru–S 2.31 Å, order 1.01", "Ru–H 1.55 Å, order 0.91"], "charges_e": ["Ru +0.22"], "dipole_D": 1.58, "symmetry_number": 1}}, "the_parted_bond_in_the_product": "S–H 3.28 Å, order 0.00", "reaction_enthalpy_at_298_K_kJ_mol": {"ωB97M-V": -199.7, "PW6B95-D3(BJ)": -185.7, "PBE0-D3(BJ)": -194.0, "r²SCAN-D4": -201.4, "CCSD(T)": -195.9, "range": "15.7 kJ/mol, 8% of their mean size", "signs": "agree"}, "of_which_zero_point_kJ_mol": 10.8, "reaction_entropy_at_298_K_J_mol_K": -156.3, "ωB97M-V_reaction_free_energy_at_1_bar_kJ_mol": {"100 °C": -141.1, "200 °C": -125.1, "300 °C": -109.3, "400 °C": -93.6}, "paths": [{"whole_spin": "singlet", "tries": 64, "path": "The lowest found. A lower one may exist.", "stages": [{"no_barrier": "On the potential the free reactants can fall together into the product with no barrier. ωB97X-D3(BJ) single points at 22 places on that approach, from +10 to -228 kJ/mol over those molecules in their lowest spins, show none over 4 kJ/mol, though one between two of them wouldn't show, and that functional and basis tend to bind more than ωB97M-V does."}], "lowest_complexes_found": [{"what": "the reactants' complex", "enthalpy_over_the_free_reactants_at_298_K_kJ_mol": {"ωB97M-V": -110.7, "PW6B95-D3(BJ)": -111.2, "PBE0-D3(BJ)": -120.4, "r²SCAN-D4": -121.5, "range": "10.8 kJ/mol, 9% of their mean size", "signs": "agree"}, "entropy_at_298_K_J_mol_K": -148.4, "parting": ["S–H 1.34 Å, order 0.95"], "forming": ["Ru–S 2.41 Å, order 0.50", "Ru–H 3.05 Å, order 0.00"], "charge_on_the_first_reactants_atoms_e": -0.23}]}], "rates": {"no_saddle": "The methods enter only by the reaction's free energy, so their agreement says nothing of the rate's error.", "°C": [100, 200, 300, 400], "log10_rate_constant_cm3_per_molecule_and_s": {"hard spheres": [-9.4, -9.3, -9.3, -9.3]}, "ωB97M-V_log10_chance_per_collision": [0.0, 0.0, 0.0, 0.0], "ωB97M-V_limited_at_300_°C_by": "the reactants' meeting, so this is only a ceiling, and the need to line up can make the real rate far lower"}, "doubts": ["A single product has to lose its energy in collisions, so at a reactor's low pressure the rate can be far lower, or the product may fall apart in another way."], "run_times": ["search over shapes, conformers and spins, with the learned potential OrbMol-v2, 3 runs (3 to 10 atoms): 6 to 51 s each on 4 vCPUs (AMD EPYC, Intel Xeon).", "ωB97X-D3(BJ) relaxations and vibrations, and single points in four functionals, in PySCF (7 atoms): 2,495 s on 16 vCPUs (Intel Xeon).", "ωB97X-D3(BJ) relaxations and vibrations, and single points in four functionals, in PySCF (3 atoms): 7 s on 4 vCPUs (Intel Xeon).", "ωB97X-D3(BJ) relaxations and vibrations, and single points in four functionals, in PySCF (10 atoms): 872 s on 8 vCPUs (AMD EPYC).", "search for a reaction's path, with the learned potential OrbMol-v2 (10 atoms): 205 s on 16 vCPUs (AMD EPYC).", "ωB97X-D3(BJ) single points along a path, in PySCF (10 atoms): 617 s on 8 vCPUs (AMD EPYC).", "ωB97X-D3(BJ) relaxation of a complex, its vibrations, and single points in four functionals, in PySCF (10 atoms): 996 s on 8 vCPUs (Intel Xeon).", "CCSD(T) in a triple-zeta basis, and MP2 in that and a quadruple-zeta one, in PySCF (7 atoms): 1,041 s on 8 vCPUs (AMD EPYC).", "CCSD(T) in a triple-zeta basis, and MP2 in that and a quadruple-zeta one, in PySCF (3 atoms): 4 s on 4 vCPUs (AMD EPYC).", "CCSD(T) in a triple-zeta basis, and MP2 in that and a quadruple-zeta one, in PySCF (10 atoms): 1,700 s on 16 vCPUs (AMD EPYC)."]}